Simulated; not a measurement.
{"formula": "La3BiS6", "space_group": "Cmc2_1", "property": "band gap", "method": {"name": "HSE06, without phonons or spin–orbit coupling, but for the values that name the coupling", "program": "dft", "known_error": "In our tests on 56 compounds of Tl, Pb or Bi, HSE06 without spin–orbit coupling missed the measured gap by 0.5 eV on average, and was usually too wide."}, "notes": ["HSE06's band edges were sought on its k-mesh, at points where the ground state's bands lie at or near their edges, and where its own levels pointed to a narrower gap. So a place that symmetry doesn't fix is usually taken from those bands, and is only rough.", "The change that spin–orbit coupling makes to the gap is from HSE06 made self-consistent with it.", "In our tests on 16 gaps under 4 eV, HSE06 with the coupling was 0.2 eV narrower than measured on average, and it can be 1 eV narrower in an ionic crystal.", "Coordinates of k are in the reciprocal axes of the conventional cell."], "values": {"band_gap_eV": 2.26, "gap_type": "indirect", "valence_top_at": "zone-boundary point k = (0.5, 0.5, 0)", "conduction_bottom_at": "near k = (0, 0, 0.23)", "least_direct_gap_eV": 2.41, "least_direct_gap_at": "near k = (0, 0, 0.31)", "band_gap_with_spin_orbit_eV": 1.99, "least_direct_gap_with_spin_orbit_eV": 2.15}, "structure": {"cell": {"a": 11.086, "b": 13.918, "c": 7.073}, "sites": [["La", "4a", 0, 0.0988, 0], ["La", "8b", 0.1869, 0.3978, 0.0855], ["Bi", "4a", 0, 0.3251, 0.6048], ["S", "4a", 0, 0.2694, 0.2336], ["S", "4a", 0, 0.4898, 0.8444], ["S", "8b", 0.1662, 0.2376, 0.798], ["S", "8b", 0.164, 0.0259, 0.2904]], "relaxed_in": "r²SCAN+rVV10", "starting_structure": "a guess, made by putting other elements into a known structure and scaling its cell"}, "ground_state": {"method": "r²SCAN+rVV10", "program": "dft", "energy_above_hull_meV_per_atom": 52, "band_gap_eV": 1.8, "band_gap_with_spin_orbit_eV": 1.59, "magnetic_order": "none"}, "run_times": {"this_property": ["HSE06 single point with band energies, 2 runs (20 atoms): 27 s (8 k-points, bands at 4 k-points) and 33 s (16 k-points, bands at 6 k-points) on 16 vCPUs (AMD EPYC).", "HSE06+SOC single point with band energies (20 atoms, 8 k-points, bands at 4 k-points): 2.5 min on 32 vCPUs (AMD EPYC).", "Together these used 98 vCPU-minutes."]}}